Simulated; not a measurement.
{"material": "amorphous Al₄₆Si₃₂Sr₂₂ oxide", "family": "silicate, aluminate and oxynitride glasses", "design": {"Al": 46, "Mg": 0, "Sr": 22, "La": 0, "Y": 0, "Sc": 0, "Ta": 0, "Ti": 0, "nitrogen": 0}, "nominal_atomic_percent": {"Al": 18.04, "Si": 12.55, "Sr": 8.63, "O": 60.78}, "method": "One small cell of this glass, which a learned potential quenched from the melt. r²SCAN in the DFT code relaxed the atoms without spin, in a cell whose volume the potential had set, and HSE06 was run on the result. A gap lies between a cell's highest filled and lowest empty levels at Γ, so tail and defect states count. The formation energy is from the elements' crystals and O₂ and N₂ molecules, with no correction. The quench is many orders of magnitude faster than any real melt's, and the glass has no hydrogen or pores, so a deposited film may be denser or lighter. This composition may crystallise or unmix when it is really melted.", "check_against_measurements": "None of these values has been checked against measurements.", "atoms_in_the_cell": {"Al": 14, "O": 48, "Si": 10, "Sr": 7}, "shows_crystalline_order": false, "formation_energy_ev_per_atom": -3.113, "r2scan_gap_ev": 4.104, "hse06_gap_ev": 5.153, "relaxation": {"converged": true, "steps": 7, "energy_change_ev": -0.072, "largest_force_left_ev_per_angstrom": 0.026}, "structure_from_the_learned_potential": {"cubic_cell_side_angstrom": 10.364, "positions_angstrom": {"Al": [[10.362, 8.28, 0.068], [2.664, 9.36, 4.729], [4.448, 6.128, 6.266], [8.663, 5.894, 0.606], [7.76, 1.827, 7.343], [9.23, 7.896, 5.638], [4.279, 5.872, 3.362], [6.493, 0.908, 2.199], [3.38, 0.437, 2.366], [4.227, 4.987, 9.639], [1.882, 7.061, 5.652], [5.056, 8.184, 8.563], [5.405, 9.196, 6.108], [7.204, 4.65, 8.688]], "O": [[5.891, 2.53, 2.373], [8.942, 8.334, 7.365], [2.011, 8.754, 6.246], [6.98, 9.675, 5.598], [0.179, 6.724, 5.789], [8.077, 6.943, 1.918], [5.031, 10.272, 2.084], [9.992, 4.842, 1.075], [5.991, 2.093, 7.019], [9.235, 7.089, 9.699], [7.345, 5.039, 10.326], [7.772, 6.049, 7.776], [0.736, 7.597, 1.459], [8.038, 7.007, 4.718], [4.432, 4.186, 0.782], [3.274, 6.712, 2.147], [4.364, 9.351, 4.76], [5.424, 4.065, 8.562], [8.703, 4.922, 3.423], [8.408, 0.753, 8.606], [3.513, 6.437, 4.824], [8.11, 3.444, 7.84], [2.761, 5.828, 6.971], [1.268, 8.89, 9.403], [5.108, 9.792, 7.711], [2.468, 0.888, 9.254], [8.575, 1.419, 5.84], [6.015, 6.158, 3.217], [5.503, 4.725, 6.074], [2.218, 10.078, 1.239], [9.695, 1.67, 0.475], [3.293, 2.159, 1.935], [5.231, 7.523, 6.834], [2.304, 0.474, 3.825], [3.554, 3.241, 6.84], [1.033, 5.6, 3.153], [3.983, 9.097, 9.885], [1.751, 8.029, 3.855], [4.031, 4.149, 3.374], [4.599, 6.631, 9.403], [9.246, 9.569, 0.371], [6.812, 8.142, 9.189], [9.495, 9.524, 4.895], [7.814, 0.54, 3.346], [7.116, 0.766, 0.54], [2.641, 4.324, 9.052], [0.323, 3.094, 3.018], [1.048, 3.749, 6.733]], "Si": [[8.139, 0.138, 4.904], [2.506, 9.803, 9.997], [4.509, 3.267, 2.086], [8.617, 0.65, 10.245], [5.175, 3.468, 7.011], [7.657, 6.272, 3.347], [1.714, 7.007, 2.572], [2.362, 4.285, 7.446], [10.168, 4.569, 2.667], [8.106, 7.481, 8.472]], "Sr": [[9.219, 4.672, 6.037], [10.33, 0.267, 2.564], [0.386, 10.16, 7.445], [5.549, 7.861, 1.145], [2.22, 2.903, 4.494], [1.358, 2.84, 0.302], [5.057, 1.05, 9.315]]}}, "structure_relaxed_by_dft": {"cubic_cell_side_angstrom": 10.364, "positions_angstrom": {"Al": [[10.357, 8.266, 0.056], [2.672, 9.328, 4.715], [4.47, 6.115, 6.242], [8.634, 5.9, 0.622], [7.783, 1.836, 7.354], [9.228, 7.904, 5.643], [4.277, 5.891, 3.352], [6.517, 0.95, 2.194], [3.405, 0.422, 2.393], [4.217, 4.985, 9.624], [1.873, 7.058, 5.655], [5.031, 8.179, 8.531], [5.391, 9.189, 6.069], [7.198, 4.658, 8.709]], "O": [[5.896, 2.569, 2.342], [8.937, 8.343, 7.374], [2.034, 8.748, 6.245], [6.976, 9.708, 5.615], [0.169, 6.716, 5.795], [8.072, 6.957, 1.935], [5.062, 10.302, 2.07], [9.946, 4.831, 1.102], [6.012, 2.072, 7.014], [9.209, 7.081, 9.706], [7.299, 5.074, 10.346], [7.753, 6.052, 7.774], [0.715, 7.58, 1.456], [8.012, 7.035, 4.729], [4.357, 4.17, 0.765], [3.261, 6.712, 2.14], [4.369, 9.331, 4.7], [5.429, 4.06, 8.558], [8.685, 4.932, 3.455], [8.439, 0.77, 8.61], [3.525, 6.47, 4.813], [8.12, 3.452, 7.871], [2.774, 5.796, 6.94], [1.291, 8.881, 9.422], [5.032, 9.781, 7.664], [2.471, 0.873, 9.289], [8.594, 1.436, 5.848], [6.013, 6.175, 3.209], [5.509, 4.703, 6.062], [2.25, 10.05, 1.27], [9.759, 1.659, 0.469], [3.281, 2.153, 1.997], [5.243, 7.517, 6.811], [2.295, 0.456, 3.845], [3.567, 3.203, 6.843], [1.013, 5.59, 3.157], [4.005, 9.103, 9.89], [1.729, 8.012, 3.858], [4.024, 4.17, 3.365], [4.588, 6.623, 9.369], [9.26, 9.573, 0.358], [6.791, 8.166, 9.164], [9.491, 9.532, 4.901], [7.827, 0.566, 3.36], [7.159, 0.798, 0.543], [2.635, 4.302, 9.027], [0.293, 3.095, 3.065], [1.052, 3.73, 6.724]], "Si": [[8.14, 0.153, 4.918], [2.526, 9.791, 10.029], [4.492, 3.272, 2.086], [8.649, 0.665, 10.242], [5.188, 3.451, 7.012], [7.651, 6.288, 3.357], [1.697, 6.996, 2.573], [2.374, 4.264, 7.423], [10.139, 4.564, 2.686], [8.084, 7.483, 8.466]], "Sr": [[9.201, 4.678, 6.058], [10.333, 0.258, 2.55], [0.432, 10.151, 7.49], [5.577, 7.889, 1.131], [2.234, 2.898, 4.467], [1.399, 2.841, 0.295], [5.068, 1.02, 9.289]]}}, "run_times": ["a learned potential's quench at 7 K/ps in LAMMPS, 4 melts to a run, 4 runs (398 to 400 atoms): 3,402 to 3,432 s each on 4 vCPUs (AMD EPYC).", "a learned potential's quench of 6 small cells in LAMMPS (79 atoms): 191 s on 4 vCPUs (AMD EPYC).", "r²SCAN relaxation, 6 runs (77 to 79 atoms): 32 to 51 s each on 16 vCPUs (Intel Xeon).", "r²SCAN single point, 6 runs (77 to 79 atoms): 7 to 16 s each on 16 vCPUs (Intel Xeon).", "HSE06 single point, 6 runs (77 to 79 atoms): 16 to 47 s each on 16 vCPUs (Intel Xeon)."]}